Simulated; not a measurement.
{"formula": "Ca5Cu3", "space_group": "I4/mcm", "property": "orbital make-up of the electronic states", "method": {"name": "r²SCAN, with Löwdin's projections of the states", "program": "our DFT code", "known_error": "In our tests on 61 crystals, our DFT code and VASP agreed within 0.05 eV on a centre and 1 point on a share nine times in ten, but another choice of orbitals often changes a share by 10 to 60% of itself, and typically moves a centre by 0.1 eV, or by 0.3 for an early metal's d and 0.7 for a metal's p."}, "notes": ["Our DFT code projects the states on free atoms' orbitals, made orthogonal by Löwdin's method, and our own script averages over energy, so counts and shares are approximate.", "A shell's centre is the mean energy of the middle 80% of its filled states, over all its element's atoms, and its marks are the means around their 10% and 90% points. Its count includes its share of the bonds, so a formally empty shell has one too.", "Energies are from the Fermi level, and states are counted down to −12 eV. A shell may have gaps between its marks, so its centre is a mean and needn't be a level. Weight in a distant band can pull a mark far out, and the centre too.", "Densities of states are of both spins, and are converged to about 5%, except beside narrow peaks and in dips. Those at the Fermi level are averaged over about 0.1 eV, so beside a steep edge they take in its tail.", "The empty d shell of Ca is projected on for the shares, and not for the counts.", "The d shell of Ca is wide enough to take in part of the neighbours' states, so its weight at the Fermi level can be too high."], "caution": "Some of these results are doubtful; see the notes after them.", "values": {"filled_shells": {"Cu 3d": {"electrons_per_atom": 9.9, "centre_eV": -2.9, "lower_mark_eV": -3.4, "upper_mark_eV": -2.6}}, "states_at_the_fermi_level_per_eV_per_atom": 0.58, "mean_states_per_eV_per_atom_in_ranges_from_the_fermi_level": {"−1.5 to 0 eV": 0.45, "−0.3 to 0 eV": 0.55, "0 to 0.3 eV": 0.65, "0 to 1.5 eV": 0.93}, "shares_at_the_fermi_level_percent": {"Ca 3d": 53, "Cu 3d": 3, "the rest": 43}, "states_at_the_fermi_level_per_eV_per_atom_of_its_element": {"Ca 3d": 0.49, "Cu 3d": 0.05}}, "structure": {"cell": {"a": 7.644, "c": 14.771}, "sites": [["Ca", "4c", 0, 0, 0], ["Ca", "16l", 0.1729, 0.6729, 0.1434], ["Cu", "4a", 0, 0, 0.25], ["Cu", "8h", 0.3886, 0.8886, 0]], "relaxed_in": "r²SCAN", "starting_structure": "a guess, made by putting other elements into another crystal's structure, and relaxing or resizing it with learned potentials"}, "ground_state": {"method": "r²SCAN", "program": "our DFT code", "energy_above_hull_meV_per_atom": 31, "magnetic_order": "none"}, "notes_on_the_results": {"notes": ["Within 1.5 eV of the Fermi level the density of states, per eV and atom and averaged over about 0.1 eV, is highest (1.47) at +1.25 eV. It stays above half of that from +0.33 to +1.43 eV. Within 1.5 eV of the Fermi level it is lowest (0.24) at −1.40 eV.", "The rest of the states lies in shells that aren't named, such as most elements' outer s, or in no orbital, as between the atoms. At the Fermi level it is so large that the named shells are a poor description. Most metals' empty p shells aren't projected on, so their neighbours' counts and shares take in part of that weight."]}, "run_times": {"this_property": ["Our DFT code, r²SCAN single point with density of states, 2 runs (16 atoms, 6×6×6 k-mesh, 10×10×10 k-mesh for the density of states): 36 to 42 s each on 16 vCPUs (AMD EPYC).", "Of these, the runs added for the analysis of the shells (methods run: r²SCAN) used 9.6 vCPU-minutes.", "Of these, the runs added for the analysis of the Fermi level (methods run: r²SCAN) used 11 vCPU-minutes.", "A calculation may also rest on runs that weren't added for it."]}}